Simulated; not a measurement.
{"series": "Pairs of Zn on a site of Si with a defect between the sites in silicon, at the charge +1", "what_changes": "the partner", "about": "These values are gathered from the members' own records, and the series may have further members that aren't given here. A pair of members is compared in the methods that have both. The methods disagree on it if two put it in opposite orders, each by more than any stated margin, and it's otherwise too close to tell if one is within that margin. Signs are counted likewise. A percentage is null where the mean size is within the margin. Agreement between methods doesn't show that they're right.", "quantities": [{"quantity": "the relaxation volume with the Fermi level tied to the conduction band's edge, in Å³", "methods_and_checks": ["Plane-wave PAW DFT, from supercells' stresses, with each method on its own lattice. Against measurements, and as a share of their mean size, HSE06 missed the volumes of 12 dopants in Si, Ge, GaAs and diamond by 20% on average, the pressure shifts of 16 levels in Si, Ge, GaAs and InP by 19%, and the traceless dipoles of 6 defects in Si and diamond by 26%, with every clear sign right. Most of those levels' shifts are largely the band's own. No other host was checked, and so no oxide or nitride."], "members": [{"member": "an interstitial Co", "HSE06": 3.6, "DD-r²SCAN": 1.8, "r²SCAN": 0.2}, {"member": "an interstitial Cr", "HSE06": 6.9, "DD-r²SCAN": 5.7, "r²SCAN": 4.5}, {"member": "an interstitial Cu", "HSE06": 6.4, "DD-r²SCAN": 5.1, "r²SCAN": 4.5}, {"member": "an interstitial F", "HSE06": 13.7, "DD-r²SCAN": 13.0, "r²SCAN": 12.8}], "agreement": {"margin": 0.7, "all methods": {"on_each_member's_sign": {"agree": 3, "disagree": 0, "too_close_to_tell": 1}, "on_each_pair's_order": {"agree": 5, "disagree": 0, "too_close_to_tell": 1}}, "DD-r²SCAN against HSE06": {"on_each_member's_sign": {"agree": 4, "disagree": 0}, "on_each_pair's_order": {"agree": 5, "disagree": 0, "too_close_to_tell": 1}, "mean_difference": -1.25, "mean_absolute_difference_as_percent_of_the_mean_size": 16.3, "mean_absolute_difference_in_changes_between_members_as_percent_of_their_mean_size": 11.0}, "r²SCAN against HSE06": {"on_each_member's_sign": {"agree": 3, "disagree": 0, "too_close_to_tell": 1}, "on_each_pair's_order": {"agree": 5, "disagree": 0, "too_close_to_tell": 1}, "mean_difference": -2.15, "mean_absolute_difference_as_percent_of_the_mean_size": 28.1, "mean_absolute_difference_in_changes_between_members_as_percent_of_their_mean_size": 26.0}}}]}